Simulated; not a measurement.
{"formula": "Ag3Ga3SiSe8", "space_group": "P-4", "property": "effective masses", "method": {"name": "r²SCAN+rVV10 without spin–orbit coupling or phonons, as the bare bands' conductivity masses, averaged over each edge's carriers at 300 K", "program": "The DFT code and BoltzTraP2 26.3.1", "known_error": "In our tests against HSE06 with spin–orbit coupling, r²SCAN's mean masses were 8% off for the electrons of 12 semiconductors and 13% off for the holes of nine, which were mostly too light."}, "notes": ["A carrier's mass is the harmonic mean over directions.", "The distance to the next band is the least at one k-point, among the states within 0.1 eV of the edge.", "Coordinates of k are in the reciprocal axes of the conventional cell.", "The remaining notes are on the crystal's structure and ground state.", "r²SCAN+rVV10 puts Cu's and Ag's filled d levels too high, so such a compound's gap is typically 0.6 to 1.1 eV too narrow, and can close."], "values": {"electron_mass_mₑ": 0.17, "electron_masses_by_direction_mₑ": {"in the ab plane": 0.16, "along c": 0.2}, "electron_density_of_states_mass_mₑ": 0.16, "effective_density_of_conduction_states_at_300_K_per_cm3": 1.6e+18, "conduction_bottom_at": "Γ", "distance_to_the_next_conduction_band_eV": 1.1, "hole_mass_mₑ": 1.3, "hole_masses_by_direction_mₑ": {"in the ab plane": 1.3, "along c": 1.4}, "hole_density_of_states_mass_mₑ": 4.9, "effective_density_of_valence_states_at_300_K_per_cm3": 2.7e+20, "valence_top_at": "near k = (0.12, 0.23, 0.5)", "distance_to_the_next_valence_band_eV": 0.11}, "structure": {"cell": {"a": 5.967, "c": 10.415}, "sites": [["Ag", "1a", 0, 0, 0], ["Ag", "2g", 0, 0.5, 0.2648], ["Ga", "1c", 0.5, 0.5, 0], ["Ga", "2g", 0, 0.5, 0.7375], ["Si", "1b", 0, 0, 0.5], ["Se", "4h", 0.2226, 0.2548, 0.6032], ["Se", "4h", 0.2504, 0.7192, 0.8683]], "relaxed_in": "r²SCAN+rVV10", "starting_structure": "a guess, made by putting other elements into another crystal's structure, and relaxing or resizing it with learned potentials"}, "ground_state": {"method": "r²SCAN+rVV10", "program": "dft", "energy_above_hull_meV_per_atom": 3, "magnetic_order": "none"}, "notes_on_the_results": {"notes": ["The valence band comes within 0.02 eV of its top at Γ too."]}, "run_times": {"this_property": ["r²SCAN+rVV10 single point with band energies, 6 runs (15 atoms, 36 k-points): from 17 s (bands at 28 k-points) to 62 s (bands at 251 k-points) on 16 vCPUs (AMD EPYC), summing to 4.3 min.", "r²SCAN+rVV10 single point with band energies (15 atoms, 36 k-points, bands at 1 k-point): 17 s on 4 vCPUs (AMD EPYC).", "BoltzTraP2, band interpolation and Boltzmann transport (15 atoms, 4 bands, 698 irreducible k-points): 13 s on 4 vCPUs (Intel Xeon).", "Together these used 70 vCPU-minutes."]}}